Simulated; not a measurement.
{"material": "Fm-3m GeTe(100) on P6₃/mmc CuAlO₂(10-10)", "family": "junctions of semiconductors and insulators", "design": {"substrate": "CuAlO2 P6_3/mmc", "film": "GeTe Fm-3m", "fit": 1}, "method": "One abrupt interface between two stoichiometric slabs in vacuum, at 0 K, with the film strained to the substrate. Indices are on the axes of each space group's standard setting. Each crystal was relaxed beforehand in r²SCAN+rVV10 in VASP. The learned potential PET-MAD ranked its faces and endings, and with D3 chose the arrangement, and but for magnetic metals and some other magnets set the film's thinning and inner displacements and each slab's far face, which DFT holds as they are. r²SCAN+rVV10 in our DFT code (PAW, 480 eV, dipole correction) relaxed up to 6 Å on each side of the interface, and the same atoms of each slab alone, for up to three pairs of endings. The values are those of the pair with the highest work of separation less the cost of its two cuts, which is the potential's less what the bare slabs gain in DFT. Band edges are those of the unstrained bulk crystals in HSE06, plus any spin–orbit shift from r²SCAN in VASP, lined up by the atoms' potentials in each slab's middle, and followed to the interface along any field there.", "check_against_measurements": {"summary": "The valence offsets were compared with published measurements on 103 pairs, whatever face was measured, and the conduction offsets on 40, many of them derived from measured gaps. They were 0.91 and 0.93 eV off (root mean square). Half of the valence offsets were within 0.38 eV, but 19 missed by over 1 eV, and the worst by 3.9 eV. Sorted afterwards, those with a face that is said to be made neutral by a partly filled plane, or with a warning of a field, did no better than predicting no change, and those with a gap of over 6 eV were about 1.2 eV off. The work and the dipole are unchecked. About a fifth of the library was added after this comparison: most of its magnets, ordered alloys and semimetals, every crystal of over 24 atoms, and those with Pr, Nd or a noble gas.", "properties": {"valence offset": {"bar": "missed, with a mean error in a change of 0.92 eV, against a bar of 0.35 and 1.76 for predicting no change", "least_change_taken_as_resolved": "0.95 eV"}, "conduction offset": {"bar": "missed, with a mean error in a change of 0.70 eV, against a bar of 0.35 and 1.42 for predicting no change", "least_change_taken_as_resolved": "0.95 eV"}}}, "known_limit": "Our DFT code often warns that a k-mesh, which is shifted off Γ, lacks the crystal's symmetry. For 107 bulk crystals with that warning, the HSE06 gaps were within 0.1 eV of VASP's. Its effect on the slabs is untested.", "warnings": ["Spin–orbit coupling may close or invert GeTe's gap, which these edges don't allow for, so they may be out by a few tenths of an eV.", "Nothing tests how far the two crystals would react in time, or whether this interface could be grown. Other faces, endings or oxygen contents can give very different values."], "caution": "Some of these results are doubtful; see the notes after them.", "substrate": {"formula": "CuAlO2", "space_group": "P6_3/mmc", "lattice_lengths_A": [2.834, 2.834, 11.297], "face": "(10-10)", "cells_in_the_ending": 1, "outer_planes_before_relaxing": "CuO₂, Al₂ at 0.8 Å, CuO₂ at 1.6 Å, CuO₂ at 2.5 Å", "on_the_relaxed_bare_face": "each element's outermost atom lies at a depth of 0.0 Å for Cu, 0.0 Å for O and 0.8 Å for Al", "hse06_gap_eV": 3.5, "r2scan_rvv10_gap_without_spin_orbit_coupling_eV": 2.26, "spin_orbit_coupling_included": true, "bare_ionisation_energy_eV": 6.17, "bare_electron_affinity_eV": 2.67}, "film": {"formula": "GeTe", "space_group": "Fm-3m", "lattice_lengths_A": [5.945, 5.945, 5.945], "face": "(100)", "cells_in_the_ending": 1, "outer_planes_before_relaxing": "GeTe, GeTe at 3.0 Å", "on_the_relaxed_bare_face": "each element's outermost atom lies at a depth of 0.0 Å for Te and 0.3 Å for Ge", "note": "The lattice lengths are the unstrained crystal's, and the bare levels the strained film's.", "hse06_gap_eV": 0.28, "r2scan_rvv10_gap_without_spin_orbit_coupling_eV": 0.12, "spin_orbit_coupling_included": true, "bare_ionisation_energy_eV": 4.27, "bare_electron_affinity_eV": 3.99}, "fit": "4 cells of GeTe(100) on 2 of CuAlO₂(10-10), with [001] along [1-210], in 64.0 Å² and 192 atoms; the film is strained by −4.7% and −5.0% in the plane and +0.7% along its normal", "values": {"valence_offset_eV": 1.83, "conduction_offset_eV": -1.4, "work_of_separation_J_per_m2": 0.5, "shortest_distance_across_A": 2.65, "interface_dipole_eV": -0.08, "alignment": "straddling (type I), with the lower conduction edge in GeTe and the higher valence edge in GeTe"}, "standard_errors": {}, "definitions": {"valence_offset_eV": "The film's valence edge less the substrate's.", "conduction_offset_eV": "The film's conduction edge less the substrate's.", "work_of_separation_J_per_m2": "The energy to part the interface into two relaxed slabs, with the film still strained.", "shortest_distance_across_A": "The shortest distance between an atom of the substrate and one of the film.", "interface_dipole_eV": "How far joining raises the film's levels against the substrate's, from where a common vacuum level puts them."}, "search": ["the learned potential PET-MAD, with D3's dispersion, relaxed 32 placings, and has a work of separation of 0.44 J/m² for this one", "CuAlO₂ ends, before relaxing and in one cell of its face, in CuO₂, Al₂ at 0.8 Å, CuO₂ at 1.6 Å, CuO₂ at 2.5 Å", "GeTe ends, before relaxing and in one cell of its face, in GeTe, GeTe at 3.0 Å"], "other_endings": [], "bonding": "shortest distance across 2.65 Å (Ge–Cu, the film's atom first); contacts within 1.17 times their covalent radii and 0.7 Å of both atoms' shortest: Ge–Cu 3.1 per nm² at 2.65–2.71 Å, Te–Cu 3.1 per nm² at 3.00–3.07 Å", "structure": {"cell_A": [[5.667, 0.0, 0.0], [0.0, 11.297, 0.0], [0.0, 0.0, 56.0]], "symbols": "Cu O O Al Al Cu O O Cu O O Al Al Cu O O Cu O O Al Al Cu O O Cu O O Al Al Cu O O Cu O O Al Al Cu O O Cu O O Al Al Cu O O Cu O O Al Al Cu O O Cu O O Al Al Cu O O Cu O O Al Al Cu O O Cu O O Al Al Cu O O Cu O O Al Al Cu O O Cu O O Al Al Cu O O Cu O O Al Al Cu O O Cu O O Al Al Cu O O Cu O O Al Al Cu O O Cu O O Al Al Cu O O Ge Te Ge Te Ge Te Ge Te Ge Te Ge Te Ge Te Ge Te Ge Te Ge Te Ge Te Ge Te Ge Te Ge Te Ge Te Ge Te Ge Te Ge Te Ge Te Ge Te Ge Te Ge Te Ge Te Ge Te Ge Te Ge Te Ge Te Ge Te Ge Te Ge Te Ge Te Ge Te", "substrate_atoms": 128, "positions_from_the_learned_potential_A": [[0.0, 2.82, 6.72], [5.67, 0.96, 6.75], [5.66, 4.68, 6.75], [1.42, 0.2, 7.57], [1.42, 5.44, 7.57], [2.83, 8.47, 8.38], [2.83, 10.34, 8.28], [2.83, 6.6, 8.28], [1.42, 2.82, 9.26], [1.42, 0.97, 9.26], [1.42, 4.68, 9.26], [5.67, 11.27, 10.02], [5.67, 5.67, 10.02], [1.42, 8.47, 10.82], [1.42, 10.32, 10.83], [1.42, 6.62, 10.83], [0.0, 2.82, 11.66], [0.0, 0.96, 11.66], [5.67, 4.69, 11.66], [1.42, 0.0, 12.48], [1.42, 5.65, 12.48], [2.83, 8.47, 13.3], [2.83, 10.33, 13.3], [2.83, 6.61, 13.3], [1.42, 2.82, 14.12], [1.42, 0.96, 14.12], [1.42, 4.69, 14.12], [0.0, 0.0, 14.93], [0.0, 5.65, 14.93], [1.42, 8.47, 15.75], [1.42, 10.33, 15.75], [1.42, 6.61, 15.75], [0.0, 2.82, 16.57], [0.0, 0.96, 16.57], [0.0, 4.69, 16.57], [1.42, 0.0, 17.39], [1.42, 5.65, 17.39], [2.83, 8.47, 18.21], [2.83, 10.33, 18.21], [2.83, 6.61, 18.21], [1.42, 2.82, 19.02], [1.42, 0.96, 19.02], [1.42, 4.69, 19.02], [0.0, 0.0, 19.84], [0.0, 5.65, 19.84], [1.42, 8.47, 20.66], [1.42, 10.34, 20.66], [1.42, 6.6, 20.66], [0.0, 2.83, 21.51], [0.0, 0.98, 21.5], [0.0, 4.67, 21.5], [1.42, 0.02, 22.3], [1.42, 5.63, 22.3], [2.84, 8.47, 23.06], [2.84, 10.33, 23.07], [2.84, 6.62, 23.07], [1.41, 2.83, 23.99], [1.42, 0.95, 24.04], [1.42, 4.7, 24.04], [0.0, 11.11, 24.74], [5.67, 5.83, 24.74], [1.45, 8.47, 25.73], [1.41, 10.33, 25.55], [1.41, 6.61, 25.56], [2.83, 2.82, 6.72], [2.83, 0.96, 6.75], [2.83, 4.68, 6.75], [4.25, 0.2, 7.57], [4.25, 5.44, 7.57], [5.66, 8.47, 8.38], [5.67, 10.34, 8.28], [5.66, 6.6, 8.28], [4.25, 2.82, 9.26], [4.25, 0.97, 9.26], [4.25, 4.68, 9.26], [2.83, 11.27, 10.02], [2.83, 5.67, 10.02], [4.25, 8.47, 10.82], [4.25, 10.32, 10.83], [4.25, 6.62, 10.83], [2.83, 2.82, 11.66], [2.83, 0.96, 11.66], [2.83, 4.69, 11.66], [4.25, 0.0, 12.48], [4.25, 5.65, 12.48], [5.67, 8.47, 13.3], [5.67, 10.33, 13.3], [5.67, 6.61, 13.3], [4.25, 2.82, 14.12], [4.25, 0.96, 14.12], [4.25, 4.69, 14.12], [2.83, 0.0, 14.93], [2.83, 5.65, 14.93], [4.25, 8.47, 15.75], [4.25, 10.33, 15.75], [4.25, 6.61, 15.75], [2.83, 2.82, 16.57], [2.83, 0.96, 16.57], [2.83, 4.69, 16.57], [4.25, 0.0, 17.39], [4.25, 5.65, 17.39], [5.67, 8.47, 18.21], [5.67, 10.33, 18.21], [5.67, 6.61, 18.21], [4.25, 2.82, 19.02], [4.25, 0.96, 19.02], [4.25, 4.69, 19.02], [2.83, 0.0, 19.84], [2.83, 5.65, 19.84], [4.25, 8.47, 20.66], [4.25, 10.34, 20.66], [4.25, 6.6, 20.66], [2.84, 2.83, 21.51], [2.83, 0.98, 21.5], [2.83, 4.67, 21.5], [4.25, 0.02, 22.3], [4.25, 5.63, 22.3], [0.0, 8.47, 23.05], [0.0, 10.33, 23.06], [0.0, 6.62, 23.07], [4.26, 2.83, 23.98], [4.25, 0.95, 24.03], [4.25, 4.7, 24.03], [2.84, 11.11, 24.74], [2.83, 5.84, 24.75], [4.23, 8.47, 25.75], [4.25, 10.34, 25.56], [4.25, 6.6, 25.57], [5.44, 8.51, 49.08], [2.72, 8.55, 49.28], [2.66, 8.53, 46.46], [5.54, 8.55, 46.24], [5.51, 8.53, 43.37], [2.7, 8.54, 43.19], [2.67, 8.53, 40.38], [5.53, 8.54, 40.19], [5.51, 8.53, 37.38], [2.7, 8.54, 37.2], [2.67, 8.53, 34.39], [5.53, 8.54, 34.21], [5.5, 8.54, 31.23], [2.73, 8.54, 31.18], [2.65, 8.54, 28.19], [5.57, 8.53, 28.32], [5.44, 2.86, 49.08], [2.72, 2.9, 49.28], [2.66, 2.88, 46.46], [5.54, 2.9, 46.24], [5.51, 2.88, 43.37], [2.7, 2.89, 43.19], [2.67, 2.88, 40.38], [5.53, 2.89, 40.19], [5.51, 2.88, 37.38], [2.7, 2.89, 37.2], [2.67, 2.88, 34.39], [5.53, 2.89, 34.21], [5.49, 2.89, 31.43], [2.69, 2.89, 31.24], [2.62, 2.89, 28.44], [5.6, 2.89, 27.68], [2.6, 0.03, 49.08], [5.55, 0.08, 49.28], [5.49, 0.06, 46.46], [2.71, 0.07, 46.24], [2.67, 0.06, 43.37], [5.53, 0.07, 43.19], [5.51, 0.06, 40.38], [2.7, 0.07, 40.19], [2.67, 0.06, 37.38], [5.53, 0.07, 37.2], [5.51, 0.06, 34.39], [2.7, 0.07, 34.21], [2.68, 0.05, 31.16], [5.57, 0.07, 31.26], [5.48, 0.14, 28.49], [2.74, 0.08, 28.34], [2.6, 5.68, 49.08], [5.55, 5.73, 49.28], [5.49, 5.7, 46.46], [2.71, 5.72, 46.24], [2.67, 5.71, 43.37], [5.53, 5.72, 43.19], [5.51, 5.71, 40.38], [2.7, 5.72, 40.19], [2.67, 5.71, 37.38], [5.53, 5.72, 37.2], [5.51, 5.71, 34.39], [2.7, 5.72, 34.21], [2.68, 5.73, 31.17], [5.56, 5.71, 31.27], [5.48, 5.66, 28.5], [2.74, 5.69, 28.37]], "relaxed_positions_A": [[0.0, 2.82, 6.72], [5.67, 0.96, 6.75], [5.66, 4.68, 6.75], [1.42, 0.2, 7.57], [1.42, 5.44, 7.57], [2.83, 8.47, 8.38], [2.83, 10.34, 8.28], [2.83, 6.6, 8.28], [1.42, 2.82, 9.26], [1.42, 0.97, 9.26], [1.42, 4.68, 9.26], [5.67, 11.27, 10.02], [5.67, 5.67, 10.02], [1.42, 8.47, 10.82], [1.42, 10.32, 10.83], [1.42, 6.62, 10.83], [0.0, 2.82, 11.66], [0.0, 0.96, 11.66], [5.67, 4.69, 11.66], [1.42, 0.0, 12.48], [1.42, 5.65, 12.48], [2.83, 8.47, 13.3], [2.83, 10.33, 13.3], [2.83, 6.61, 13.3], [1.42, 2.82, 14.12], [1.42, 0.96, 14.12], [1.42, 4.69, 14.12], [0.0, 0.0, 14.93], [0.0, 5.65, 14.93], [1.42, 8.47, 15.75], [1.42, 10.33, 15.75], [1.42, 6.61, 15.75], [0.0, 2.82, 16.57], [0.0, 0.96, 16.57], [0.0, 4.69, 16.57], [1.42, 0.0, 17.39], [1.42, 5.65, 17.39], [2.83, 8.47, 18.21], [2.83, 10.33, 18.21], [2.83, 6.61, 18.21], [1.42, 2.82, 19.02], [1.42, 0.96, 19.02], [1.42, 4.69, 19.02], [0.0, 0.0, 19.84], [0.0, 5.65, 19.84], [1.42, 8.47, 20.66], [1.42, 10.34, 20.66], [1.42, 6.61, 20.66], [-0.0, 2.83, 21.5], [-0.0, 0.98, 21.49], [-0.0, 4.68, 21.49], [1.42, 0.03, 22.3], [1.42, 5.63, 22.3], [2.83, 8.48, 23.05], [2.83, 10.33, 23.07], [2.83, 6.63, 23.07], [1.41, 2.83, 23.95], [1.42, 0.95, 24.02], [1.42, 4.7, 24.02], [-0.01, 11.13, 24.73], [5.66, 5.82, 24.73], [1.44, 8.48, 25.68], [1.4, 10.34, 25.54], [1.41, 6.62, 25.54], [2.83, 2.82, 6.72], [2.83, 0.96, 6.75], [2.83, 4.68, 6.75], [4.25, 0.2, 7.57], [4.25, 5.44, 7.57], [5.66, 8.47, 8.38], [5.67, 10.34, 8.28], [5.66, 6.6, 8.28], [4.25, 2.82, 9.26], [4.25, 0.97, 9.26], [4.25, 4.68, 9.26], [2.83, 11.27, 10.02], [2.83, 5.67, 10.02], [4.25, 8.47, 10.82], [4.25, 10.32, 10.83], [4.25, 6.62, 10.83], [2.83, 2.82, 11.66], [2.83, 0.96, 11.66], [2.83, 4.69, 11.66], [4.25, 0.0, 12.48], [4.25, 5.65, 12.48], [5.67, 8.47, 13.3], [5.67, 10.33, 13.3], [5.67, 6.61, 13.3], [4.25, 2.82, 14.12], [4.25, 0.96, 14.12], [4.25, 4.69, 14.12], [2.83, 0.0, 14.93], [2.83, 5.65, 14.93], [4.25, 8.47, 15.75], [4.25, 10.33, 15.75], [4.25, 6.61, 15.75], [2.83, 2.82, 16.57], [2.83, 0.96, 16.57], [2.83, 4.69, 16.57], [4.25, 0.0, 17.39], [4.25, 5.65, 17.39], [5.67, 8.47, 18.21], [5.67, 10.33, 18.21], [5.67, 6.61, 18.21], [4.25, 2.82, 19.02], [4.25, 0.96, 19.02], [4.25, 4.69, 19.02], [2.83, 0.0, 19.84], [2.83, 5.65, 19.84], [4.25, 8.47, 20.66], [4.25, 10.34, 20.66], [4.25, 6.61, 20.66], [2.83, 2.83, 21.51], [2.83, 0.98, 21.49], [2.83, 4.68, 21.49], [4.25, 0.03, 22.3], [4.25, 5.63, 22.3], [-0.0, 8.48, 23.05], [-0.0, 10.33, 23.07], [-0.0, 6.62, 23.07], [4.25, 2.83, 23.95], [4.24, 0.95, 24.01], [4.24, 4.7, 24.02], [2.83, 11.12, 24.74], [2.83, 5.83, 24.74], [4.22, 8.48, 25.69], [4.25, 10.35, 25.55], [4.25, 6.61, 25.54], [5.48, 8.48, 49.06], [2.77, 8.53, 49.26], [2.7, 8.5, 46.44], [5.59, 8.52, 46.22], [5.55, 8.51, 43.35], [2.74, 8.52, 43.17], [2.72, 8.51, 40.36], [5.58, 8.52, 40.17], [5.55, 8.51, 37.36], [2.74, 8.52, 37.18], [2.72, 8.51, 34.37], [5.58, 8.52, 34.19], [5.57, 8.51, 31.19], [2.74, 8.52, 31.24], [2.76, 8.5, 27.97], [5.6, 8.52, 28.36], [5.48, 2.83, 49.06], [2.77, 2.88, 49.26], [2.7, 2.86, 46.44], [5.59, 2.87, 46.22], [5.55, 2.86, 43.35], [2.74, 2.87, 43.17], [2.72, 2.86, 40.36], [5.58, 2.87, 40.17], [5.55, 2.86, 37.36], [2.74, 2.87, 37.18], [2.72, 2.86, 34.37], [5.58, 2.87, 34.19], [5.56, 2.86, 31.43], [2.74, 2.87, 31.25], [2.75, 2.86, 28.33], [5.59, 2.88, 27.32], [2.65, 0.01, 49.06], [5.6, 0.05, 49.26], [5.54, 0.03, 46.44], [2.76, 0.05, 46.22], [2.72, 0.03, 43.35], [5.58, 0.04, 43.17], [5.55, 0.03, 40.36], [2.74, 0.04, 40.17], [2.72, 0.03, 37.36], [5.58, 0.04, 37.18], [5.55, 0.03, 34.37], [2.74, 0.04, 34.19], [2.74, 0.02, 31.18], [5.58, 0.06, 31.27], [5.57, 0.11, 28.45], [2.75, 0.05, 28.35], [2.65, 5.66, 49.06], [5.6, 5.7, 49.26], [5.54, 5.68, 46.44], [2.76, 5.7, 46.22], [2.72, 5.68, 43.35], [5.58, 5.69, 43.17], [5.55, 5.68, 40.36], [2.74, 5.69, 40.17], [2.72, 5.68, 37.36], [5.58, 5.69, 37.18], [5.55, 5.68, 34.37], [2.74, 5.69, 34.19], [2.74, 5.71, 31.18], [5.58, 5.68, 31.27], [5.58, 5.61, 28.45], [2.76, 5.69, 28.35]], "largest_force_eV_per_A": 0.058}, "notes_on_the_results": {"warnings": ["The slab of GeTe carries a field, by which its levels are put 0.32 eV higher at the interface than in its middle. The values are less sure for that.", "In the slab of GeTe, the elements' potentials have shifted from the bulk's by amounts that differ by 0.33 eV, and their mean places its edges."]}, "run_times": ["structure search with the learned potential PET-MAD and D3 (192 atoms): 479 s on 16 vCPUs (AMD EPYC).", "r²SCAN+rVV10 potentials and edges of a bulk crystal in our DFT code, 2 runs (2 to 8 atoms): 3 to 6 s each on 16 vCPUs (AMD EPYC, Intel Xeon).", "HSE06 band edges of a bulk crystal in our DFT code, 2 runs (2 to 8 atoms): 5 to 10 s each on 16 vCPUs (AMD EPYC, Intel Xeon).", "r²SCAN+rVV10 relaxation of a slab in our DFT code, 3 runs (64 to 192 atoms): 181 to 3,040 s each on 16 vCPUs (AMD EPYC, Intel Xeon).", "r²SCAN+rVV10 single point of a slab in our DFT code, 3 runs (64 to 192 atoms): 44 to 384 s each on 16 vCPUs (AMD EPYC, Intel Xeon)."]}